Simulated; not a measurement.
{"series": "Thermal ALD from MoO2(acac)2 and O3", "what_changes": "the film or its face", "about": "These values are gathered from the members' own records, and the series may have further members that aren't given here. A pair of members is compared in the methods that have both. The methods disagree on it if two put it in opposite orders, each by more than any stated margin, and it's otherwise too close to tell if one is within that margin. Signs are counted likewise. A percentage is null where the mean size is within the margin. Agreement between methods doesn't show that they're right.", "quantities": [{"quantity": "the lowest temperature at which one dose of the precursor by itself leaves a C atom a nm² in broken ligands, in K", "methods_and_checks": ["Our own mean-field simulations of thermal ALD on one face of the film, every 25 °C from 50 to 650 °C, with rate constants from plane-wave DFT: rev-vdW-DF2's structures and vibrations, and each functional's single points. Doses are 10 Pa of the precursor for 2 s and 100 Pa of each co-reactant for 10 s. optB88-vdW is close kin to rev-vdW-DF2, and RPBE has no dispersion, which can give a molecule a false barrier to landing. The model has only the film's own surface and buries free carbon only where a quantity says so, so it can miss the decomposition that ends a real window. It assumes that by-products never return, so that an uphill cycle can run, that a dose of Si or B limits itself, and that just one layer of a compound film can react in a cycle, and mixes freely. It also assumes that H and a co-reactant's own species don't crowd the precursor's, though in DFT's layers they do. Many windows rest on that, so a note gives rev-vdW-DF2's value with shared crowding where it differs. Each cycle has its own list of steps, whose choice can change a carbon-bearing precursor's growth hundreds of times, and decide whether there is any. A full layer can jam, since a step's products need their whole size in it, which can give a false lack of growth. Growth can be very sensitive to those sizes: making one residue 7% smaller cut one cycle's a hundredfold, and giving fragments that differ only in H their own sizes, in place of one, moved some onsets by over 200 K, in several functionals alike. Growth counts as the film's where it's near its composition, the precursor doesn't go on depositing with its residues, and no one foreign solid stays favoured, with over one atom a nm² of its foreign elements on the face, through all the doses (in unlimited growth, the precursor's) of the last cycle, or of most of the last ones where they swing. One usually is after some dose, so a real film may be impure. Growth doesn't count as self-limited where a longer dose of the precursor, or of a co-reactant with Al or Zn, was found to raise the deposit steeply, to several layers. All four functionals put every checked deposition from a halide, a carbonyl or RuO4 too far uphill, by about half of its enthalpy's mean size, so a lack of growth, or etching, may be false even where they agree. This model missed our pass mark against published processes (70% of each outcome right, and temperatures within 50 K, better than guessing their median and 75% in order). So did an earlier version, whose cases guided its changes. It ran at its own doses, on flat faces, and is fitted to no case, but wasn't built blind to any. Growth counted, self-limited or not, at any temperature that the paper tried, unless one foreign solid stayed favoured. The figures are rev-vdW-DF2's. Its new cases are too few for a pass. Of 6 processes that grew the metal, it grew it in 3, but all of those are just old cases with one more dose. In 6 that grew an oxide or a nitride, it grew no metal, but nothing else either. For 7 precursors, its temperatures of decomposition were a mean 219 K from the published ones (42% of the absolute temperature; +162 K with its sign), or 120 K (23%; +40 K) if their carbon can become graphite, against 85 K for guessing their median. Many of the published ones are only upper bounds, and one is disputed. On the old cases, which are no test of the changes, it grew the metal in 19 of the 24 that did (RPBE in 4, and rev-vdW-DF2 in 2 if every adsorbate crowds every other), and wrongly in 3 of the 11 that didn't. It was off by 78 K (16%; +58 K) in 18 lowest reported temperatures of growth, against 47 K for guessing, and by 267 K (50%; +255 K) in 8 of decomposition, or 126 K (24%; +37 K) with graphite, against 86 K. Temperatures outside 50 to 650 °C count as those ends, and without graphite 9 of the 15 precursors didn't decompose below 650 °C. Most of the processes that grew the metal burn the ligands of Ru, Rh or Ir, and none confirms the model's growth from a chloride, or of a silicide or an aluminide. The model also missed our pass mark on published processes for Co, Cu, Ni, Pt, W and four nitrides, with no silicide or aluminide among them. They were listed beforehand, but the model was then changed after runs on closely related cycles, and a few weren't calculated. In rev-vdW-DF2 it grew the metal in 13 of 15 that did (7 if every adsorbate crowds every other, and 4 in RPBE), though two of those were only a Cu precursor's own decomposition. The count stayed at 13 until more of nitrogen's steps were added, which made it 14, but that came after these results had been seen, so the gain is no test. It grew the metal in just 2 of 12 more that had been set aside as poorer tests. It grew a conducting nitride in 2 of 10 that did, and only from 450 °C. Of 28 that gave an oxide, another nitride or nothing, it wrongly grew the conductor in 11 (4 with that crowding), and nothing in 14. With O₂ or O₃ as the only co-reactant, all 12 processes of Co, Cu, Ni and W really gave oxides, but it gave the metal in 7. It was off by a mean 122 K (23% of the absolute temperature; +89 K with its sign) in 11 lowest reported temperatures of growth, most of all on the nitrides, against 79 K for guessing their median. In 11 temperatures of decomposition, many only bounds and none on Cu or Ni, it was off by 264 K (51%; +264 K), or 135 K (26%; +84 K) with graphite, against 66 K. Those figures count as 650 °C the 2 that didn't grow below that, and the 7 that didn't decompose (1 with graphite)."], "members": [{"member": "Mo(110)", "note": "Perhaps lower in rev-vdW-DF2, r²SCAN+rVV10, optB88-vdW and RPBE. The precursor's carbon has no sink in the model's main runs, so any that stays shuts the face, and limits the growth by assumption. A lack of deposition by the precursor alone, or a window's upper end, is therefore no sign that it's stable. In the other limit, if its carbon can also become graphite with no barrier, which may be too easy, the precursor alone first goes on depositing at 625 °C in rev-vdW-DF2. Only bare C atoms and chains become graphite, so any other fragments can jam the face, and delay that by over 100 K. Near or below the simulated amounts of O*, DFT's layers rebuild the face or react, so their saturation is unsure, and a real face may go on reacting.", "rev-vdW-DF2": 323.0, "r²SCAN+rVV10": 323.0, "optB88-vdW": 323.0, "RPBE": 323.0}, {"member": "Mo(111)", "note": "Perhaps lower in rev-vdW-DF2, r²SCAN+rVV10, optB88-vdW and RPBE. As the precursor lands, a ligand already lets go of much of its hold on the metal, so its binding includes that, and its first barriers aren't those of the whole molecule. Whether a search finds such a form is partly chance, and can make similar precursors' binding differ by over 2 eV. The precursor's carbon has no sink in the model's main runs, so any that stays shuts the face, and limits the growth by assumption. A lack of deposition by the precursor alone, or a window's upper end, is therefore no sign that it's stable. In the other limit, if its carbon can also become graphite with no barrier, which may be too easy, the precursor alone first goes on depositing at 475 °C in rev-vdW-DF2. Only bare C atoms and chains become graphite, so any other fragments can jam the face, and delay that by over 100 K. Near or below the simulated amounts of O*, DFT's layers rebuild the face or react, so their saturation is unsure, and a real face may go on reacting.", "rev-vdW-DF2": 323.0, "r²SCAN+rVV10": 323.0, "optB88-vdW": 323.0, "RPBE": 323.0}, {"member": "Mo(321)", "note": "Perhaps lower in rev-vdW-DF2, r²SCAN+rVV10, optB88-vdW and RPBE. In the model all sites are alike, and each fragment and top has the best place that was found, so on this face every site can act as the step's edge, and the terraces have no paths of their own. As the precursor lands, a ligand already lets go of much of its hold on the metal, so its binding includes that, and its first barriers aren't those of the whole molecule. Whether a search finds such a form is partly chance, and can make similar precursors' binding differ by over 2 eV. The precursor's carbon has no sink in the model's main runs, so any that stays shuts the face, and limits the growth by assumption. A lack of deposition by the precursor alone, or a window's upper end, is therefore no sign that it's stable. In the other limit, if its carbon can also become graphite with no barrier, which may be too easy, the precursor alone first goes on depositing at 500 °C in rev-vdW-DF2. Only bare C atoms and chains become graphite, so any other fragments can jam the face, and delay that by over 100 K. Near or below the simulated amounts of C* and O*, DFT's layers rebuild the face or react, so their saturation is unsure, and a real face may go on reacting.", "rev-vdW-DF2": 323.0, "r²SCAN+rVV10": 323.0, "optB88-vdW": 323.0, "RPBE": 323.0}], "agreement": {"margin": 25.0, "all methods but RPBE": {"on_each_member's_sign": {"agree": 3, "disagree": 0}, "on_each_pair's_order": {"agree": 0, "disagree": 0, "too_close_to_tell": 3}}, "all methods": {"on_each_member's_sign": {"agree": 3, "disagree": 0}, "on_each_pair's_order": {"agree": 0, "disagree": 0, "too_close_to_tell": 3}}, "r²SCAN+rVV10 against rev-vdW-DF2": {"on_each_member's_sign": {"agree": 3, "disagree": 0}, "on_each_pair's_order": {"agree": 0, "disagree": 0, "too_close_to_tell": 3}, "mean_difference": 0.0, "mean_absolute_difference_as_percent_of_the_mean_size": 0.0, "mean_absolute_difference_in_changes_between_members_as_percent_of_their_mean_size": null}, "optB88-vdW against rev-vdW-DF2": {"on_each_member's_sign": {"agree": 3, "disagree": 0}, "on_each_pair's_order": {"agree": 0, "disagree": 0, "too_close_to_tell": 3}, "mean_difference": 0.0, "mean_absolute_difference_as_percent_of_the_mean_size": 0.0, "mean_absolute_difference_in_changes_between_members_as_percent_of_their_mean_size": null}, "RPBE against rev-vdW-DF2": {"on_each_member's_sign": {"agree": 3, "disagree": 0}, "on_each_pair's_order": {"agree": 0, "disagree": 0, "too_close_to_tell": 3}, "mean_difference": 0.0, "mean_absolute_difference_as_percent_of_the_mean_size": 0.0, "mean_absolute_difference_in_changes_between_members_as_percent_of_their_mean_size": null}}}, {"quantity": "the lowest temperature at which the precursor by itself goes on depositing if its carbon can also become graphite with no barrier, in K", "methods_and_checks": ["Our own mean-field simulations of thermal ALD on one face of the film, every 25 °C from 50 to 650 °C, with rate constants from plane-wave DFT: rev-vdW-DF2's structures and vibrations, and each functional's single points. Doses are 10 Pa of the precursor for 2 s and 100 Pa of each co-reactant for 10 s. optB88-vdW is close kin to rev-vdW-DF2, and RPBE has no dispersion, which can give a molecule a false barrier to landing. The model has only the film's own surface and buries free carbon only where a quantity says so, so it can miss the decomposition that ends a real window. It assumes that by-products never return, so that an uphill cycle can run, that a dose of Si or B limits itself, and that just one layer of a compound film can react in a cycle, and mixes freely. It also assumes that H and a co-reactant's own species don't crowd the precursor's, though in DFT's layers they do. Many windows rest on that, so a note gives rev-vdW-DF2's value with shared crowding where it differs. Each cycle has its own list of steps, whose choice can change a carbon-bearing precursor's growth hundreds of times, and decide whether there is any. A full layer can jam, since a step's products need their whole size in it, which can give a false lack of growth. Growth can be very sensitive to those sizes: making one residue 7% smaller cut one cycle's a hundredfold, and giving fragments that differ only in H their own sizes, in place of one, moved some onsets by over 200 K, in several functionals alike. Growth counts as the film's where it's near its composition, the precursor doesn't go on depositing with its residues, and no one foreign solid stays favoured, with over one atom a nm² of its foreign elements on the face, through all the doses (in unlimited growth, the precursor's) of the last cycle, or of most of the last ones where they swing. One usually is after some dose, so a real film may be impure. Growth doesn't count as self-limited where a longer dose of the precursor, or of a co-reactant with Al or Zn, was found to raise the deposit steeply, to several layers. All four functionals put every checked deposition from a halide, a carbonyl or RuO4 too far uphill, by about half of its enthalpy's mean size, so a lack of growth, or etching, may be false even where they agree. This model missed our pass mark against published processes (70% of each outcome right, and temperatures within 50 K, better than guessing their median and 75% in order). So did an earlier version, whose cases guided its changes. It ran at its own doses, on flat faces, and is fitted to no case, but wasn't built blind to any. Growth counted, self-limited or not, at any temperature that the paper tried, unless one foreign solid stayed favoured. The figures are rev-vdW-DF2's. Its new cases are too few for a pass. Of 6 processes that grew the metal, it grew it in 3, but all of those are just old cases with one more dose. In 6 that grew an oxide or a nitride, it grew no metal, but nothing else either. For 7 precursors, its temperatures of decomposition were a mean 219 K from the published ones (42% of the absolute temperature; +162 K with its sign), or 120 K (23%; +40 K) if their carbon can become graphite, against 85 K for guessing their median. Many of the published ones are only upper bounds, and one is disputed. On the old cases, which are no test of the changes, it grew the metal in 19 of the 24 that did (RPBE in 4, and rev-vdW-DF2 in 2 if every adsorbate crowds every other), and wrongly in 3 of the 11 that didn't. It was off by 78 K (16%; +58 K) in 18 lowest reported temperatures of growth, against 47 K for guessing, and by 267 K (50%; +255 K) in 8 of decomposition, or 126 K (24%; +37 K) with graphite, against 86 K. Temperatures outside 50 to 650 °C count as those ends, and without graphite 9 of the 15 precursors didn't decompose below 650 °C. Most of the processes that grew the metal burn the ligands of Ru, Rh or Ir, and none confirms the model's growth from a chloride, or of a silicide or an aluminide. The model also missed our pass mark on published processes for Co, Cu, Ni, Pt, W and four nitrides, with no silicide or aluminide among them. They were listed beforehand, but the model was then changed after runs on closely related cycles, and a few weren't calculated. In rev-vdW-DF2 it grew the metal in 13 of 15 that did (7 if every adsorbate crowds every other, and 4 in RPBE), though two of those were only a Cu precursor's own decomposition. The count stayed at 13 until more of nitrogen's steps were added, which made it 14, but that came after these results had been seen, so the gain is no test. It grew the metal in just 2 of 12 more that had been set aside as poorer tests. It grew a conducting nitride in 2 of 10 that did, and only from 450 °C. Of 28 that gave an oxide, another nitride or nothing, it wrongly grew the conductor in 11 (4 with that crowding), and nothing in 14. With O₂ or O₃ as the only co-reactant, all 12 processes of Co, Cu, Ni and W really gave oxides, but it gave the metal in 7. It was off by a mean 122 K (23% of the absolute temperature; +89 K with its sign) in 11 lowest reported temperatures of growth, most of all on the nitrides, against 79 K for guessing their median. In 11 temperatures of decomposition, many only bounds and none on Cu or Ni, it was off by 264 K (51%; +264 K), or 135 K (26%; +84 K) with graphite, against 66 K. Those figures count as 650 °C the 2 that didn't grow below that, and the 7 that didn't decompose (1 with graphite)."], "members": [{"member": "Mo(110)", "note": "No temperature can be given in r²SCAN+rVV10 and RPBE. The precursor's carbon has no sink in the model's main runs, so any that stays shuts the face, and limits the growth by assumption. A lack of deposition by the precursor alone, or a window's upper end, is therefore no sign that it's stable. In the other limit, if its carbon can also become graphite with no barrier, which may be too easy, the precursor alone first goes on depositing at 625 °C in rev-vdW-DF2. Only bare C atoms and chains become graphite, so any other fragments can jam the face, and delay that by over 100 K. Near or below the simulated amounts of O*, DFT's layers rebuild the face or react, so their saturation is unsure, and a real face may go on reacting.", "rev-vdW-DF2": 898.0, "optB88-vdW": 898.0}, {"member": "Mo(111)", "note": "As the precursor lands, a ligand already lets go of much of its hold on the metal, so its binding includes that, and its first barriers aren't those of the whole molecule. Whether a search finds such a form is partly chance, and can make similar precursors' binding differ by over 2 eV. The precursor's carbon has no sink in the model's main runs, so any that stays shuts the face, and limits the growth by assumption. A lack of deposition by the precursor alone, or a window's upper end, is therefore no sign that it's stable. In the other limit, if its carbon can also become graphite with no barrier, which may be too easy, the precursor alone first goes on depositing at 475 °C in rev-vdW-DF2. Only bare C atoms and chains become graphite, so any other fragments can jam the face, and delay that by over 100 K. Near or below the simulated amounts of O*, DFT's layers rebuild the face or react, so their saturation is unsure, and a real face may go on reacting.", "rev-vdW-DF2": 748.0, "r²SCAN+rVV10": 773.0, "optB88-vdW": 548.0, "RPBE": 623.0}, {"member": "Mo(321)", "note": "In the model all sites are alike, and each fragment and top has the best place that was found, so on this face every site can act as the step's edge, and the terraces have no paths of their own. As the precursor lands, a ligand already lets go of much of its hold on the metal, so its binding includes that, and its first barriers aren't those of the whole molecule. Whether a search finds such a form is partly chance, and can make similar precursors' binding differ by over 2 eV. The precursor's carbon has no sink in the model's main runs, so any that stays shuts the face, and limits the growth by assumption. A lack of deposition by the precursor alone, or a window's upper end, is therefore no sign that it's stable. In the other limit, if its carbon can also become graphite with no barrier, which may be too easy, the precursor alone first goes on depositing at 500 °C in rev-vdW-DF2. Only bare C atoms and chains become graphite, so any other fragments can jam the face, and delay that by over 100 K. Near or below the simulated amounts of C* and O*, DFT's layers rebuild the face or react, so their saturation is unsure, and a real face may go on reacting.", "rev-vdW-DF2": 773.0, "r²SCAN+rVV10": 823.0, "optB88-vdW": 773.0, "RPBE": 698.0}], "agreement": {"margin": 25.0, "all methods but RPBE": {"on_each_member's_sign": {"agree": 3, "disagree": 0}, "on_each_pair's_order": {"agree": 2, "disagree": 0, "too_close_to_tell": 1}}, "all methods": {"on_each_member's_sign": {"agree": 3, "disagree": 0}, "on_each_pair's_order": {"agree": 2, "disagree": 0, "too_close_to_tell": 1}}, "optB88-vdW against rev-vdW-DF2": {"on_each_member's_sign": {"agree": 3, "disagree": 0}, "on_each_pair's_order": {"agree": 2, "disagree": 0, "too_close_to_tell": 1}, "mean_difference": -66.7, "mean_absolute_difference_as_percent_of_the_mean_size": 8.3, "mean_absolute_difference_in_changes_between_members_as_percent_of_their_mean_size": 133.3}, "r²SCAN+rVV10 against rev-vdW-DF2": {"on_each_member's_sign": {"agree": 2, "disagree": 0}, "on_each_pair's_order": {"agree": 0, "disagree": 0, "too_close_to_tell": 1}, "mean_difference": 37.5, "mean_absolute_difference_as_percent_of_the_mean_size": 4.9, "mean_absolute_difference_in_changes_between_members_as_percent_of_their_mean_size": null}, "RPBE against rev-vdW-DF2": {"on_each_member's_sign": {"agree": 2, "disagree": 0}, "on_each_pair's_order": {"agree": 0, "disagree": 0, "too_close_to_tell": 1}, "mean_difference": -100.0, "mean_absolute_difference_as_percent_of_the_mean_size": 13.1, "mean_absolute_difference_in_changes_between_members_as_percent_of_their_mean_size": null}}}, {"quantity": "the width of the film's window of self-limited growth up to 400 °C, in K (25 for each temperature in it)", "methods_and_checks": ["Our own mean-field simulations of thermal ALD on one face of the film, every 25 °C from 50 to 650 °C, with rate constants from plane-wave DFT: rev-vdW-DF2's structures and vibrations, and each functional's single points. Doses are 10 Pa of the precursor for 2 s and 100 Pa of each co-reactant for 10 s. optB88-vdW is close kin to rev-vdW-DF2, and RPBE has no dispersion, which can give a molecule a false barrier to landing. The model has only the film's own surface and buries free carbon only where a quantity says so, so it can miss the decomposition that ends a real window. It assumes that by-products never return, so that an uphill cycle can run, that a dose of Si or B limits itself, and that just one layer of a compound film can react in a cycle, and mixes freely. It also assumes that H and a co-reactant's own species don't crowd the precursor's, though in DFT's layers they do. Many windows rest on that, so a note gives rev-vdW-DF2's value with shared crowding where it differs. Each cycle has its own list of steps, whose choice can change a carbon-bearing precursor's growth hundreds of times, and decide whether there is any. A full layer can jam, since a step's products need their whole size in it, which can give a false lack of growth. Growth can be very sensitive to those sizes: making one residue 7% smaller cut one cycle's a hundredfold, and giving fragments that differ only in H their own sizes, in place of one, moved some onsets by over 200 K, in several functionals alike. Growth counts as the film's where it's near its composition, the precursor doesn't go on depositing with its residues, and no one foreign solid stays favoured, with over one atom a nm² of its foreign elements on the face, through all the doses (in unlimited growth, the precursor's) of the last cycle, or of most of the last ones where they swing. One usually is after some dose, so a real film may be impure. Growth doesn't count as self-limited where a longer dose of the precursor, or of a co-reactant with Al or Zn, was found to raise the deposit steeply, to several layers. All four functionals put every checked deposition from a halide, a carbonyl or RuO4 too far uphill, by about half of its enthalpy's mean size, so a lack of growth, or etching, may be false even where they agree. This model missed our pass mark against published processes (70% of each outcome right, and temperatures within 50 K, better than guessing their median and 75% in order). So did an earlier version, whose cases guided its changes. It ran at its own doses, on flat faces, and is fitted to no case, but wasn't built blind to any. Growth counted, self-limited or not, at any temperature that the paper tried, unless one foreign solid stayed favoured. The figures are rev-vdW-DF2's. Its new cases are too few for a pass. Of 6 processes that grew the metal, it grew it in 3, but all of those are just old cases with one more dose. In 6 that grew an oxide or a nitride, it grew no metal, but nothing else either. For 7 precursors, its temperatures of decomposition were a mean 219 K from the published ones (42% of the absolute temperature; +162 K with its sign), or 120 K (23%; +40 K) if their carbon can become graphite, against 85 K for guessing their median. Many of the published ones are only upper bounds, and one is disputed. On the old cases, which are no test of the changes, it grew the metal in 19 of the 24 that did (RPBE in 4, and rev-vdW-DF2 in 2 if every adsorbate crowds every other), and wrongly in 3 of the 11 that didn't. It was off by 78 K (16%; +58 K) in 18 lowest reported temperatures of growth, against 47 K for guessing, and by 267 K (50%; +255 K) in 8 of decomposition, or 126 K (24%; +37 K) with graphite, against 86 K. Temperatures outside 50 to 650 °C count as those ends, and without graphite 9 of the 15 precursors didn't decompose below 650 °C. Most of the processes that grew the metal burn the ligands of Ru, Rh or Ir, and none confirms the model's growth from a chloride, or of a silicide or an aluminide. The model also missed our pass mark on published processes for Co, Cu, Ni, Pt, W and four nitrides, with no silicide or aluminide among them. They were listed beforehand, but the model was then changed after runs on closely related cycles, and a few weren't calculated. In rev-vdW-DF2 it grew the metal in 13 of 15 that did (7 if every adsorbate crowds every other, and 4 in RPBE), though two of those were only a Cu precursor's own decomposition. The count stayed at 13 until more of nitrogen's steps were added, which made it 14, but that came after these results had been seen, so the gain is no test. It grew the metal in just 2 of 12 more that had been set aside as poorer tests. It grew a conducting nitride in 2 of 10 that did, and only from 450 °C. Of 28 that gave an oxide, another nitride or nothing, it wrongly grew the conductor in 11 (4 with that crowding), and nothing in 14. With O₂ or O₃ as the only co-reactant, all 12 processes of Co, Cu, Ni and W really gave oxides, but it gave the metal in 7. It was off by a mean 122 K (23% of the absolute temperature; +89 K with its sign) in 11 lowest reported temperatures of growth, most of all on the nitrides, against 79 K for guessing their median. In 11 temperatures of decomposition, many only bounds and none on Cu or Ni, it was off by 264 K (51%; +264 K), or 135 K (26%; +84 K) with graphite, against 66 K. Those figures count as 650 °C the 2 that didn't grow below that, and the 7 that didn't decompose (1 with graphite)."], "members": [{"member": "Mo(110)", "note": "The precursor's carbon has no sink in the model's main runs, so any that stays shuts the face, and limits the growth by assumption. A lack of deposition by the precursor alone, or a window's upper end, is therefore no sign that it's stable. In the other limit, if its carbon can also become graphite with no barrier, which may be too easy, the precursor alone first goes on depositing at 625 °C in rev-vdW-DF2. Only bare C atoms and chains become graphite, so any other fragments can jam the face, and delay that by over 100 K. Near or below the simulated amounts of O*, DFT's layers rebuild the face or react, so their saturation is unsure, and a real face may go on reacting.", "rev-vdW-DF2": 0.0, "r²SCAN+rVV10": 0.0, "optB88-vdW": 0.0, "RPBE": 0.0}, {"member": "Mo(111)", "note": "With O2 or O3 alone, all 12 checked published processes of Co, Cu, Ni and W gave oxides, which can't grow in these cycles, so the growth of metallic Mo is probably false. As the precursor lands, a ligand already lets go of much of its hold on the metal, so its binding includes that, and its first barriers aren't those of the whole molecule. Whether a search finds such a form is partly chance, and can make similar precursors' binding differ by over 2 eV. The precursor's carbon has no sink in the model's main runs, so any that stays shuts the face, and limits the growth by assumption. A lack of deposition by the precursor alone, or a window's upper end, is therefore no sign that it's stable. In the other limit, if its carbon can also become graphite with no barrier, which may be too easy, the precursor alone first goes on depositing at 475 °C in rev-vdW-DF2. Only bare C atoms and chains become graphite, so any other fragments can jam the face, and delay that by over 100 K. MoO2 or MoO3 leaves as fast as its vapour pressure in the model allows at 650 °C in rev-vdW-DF2; 350 to 375 and 625 to 650 °C in RPBE. That rate is an upper bound, and the pressure can be several powers of ten off, so any etching, onset or end of growth there is unsure. Up to 400 °C the film is etched as MoO3 in only some functionals (350 to 400 °C in RPBE), so that may be their error. At 350 °C that gas's vapour pressure is about 1e-16 Pa in rev-vdW-DF2, 1e-20 Pa in r²SCAN+rVV10, 1e-17 Pa in optB88-vdW and 1e-5 Pa in RPBE. Near or below the simulated amounts of O*, DFT's layers rebuild the face or react, so their saturation is unsure, and a real face may go on reacting.", "rev-vdW-DF2": 0.0, "r²SCAN+rVV10": 0.0, "optB88-vdW": 0.0, "RPBE": 0.0}, {"member": "Mo(321)", "note": "In the model all sites are alike, and each fragment and top has the best place that was found, so on this face every site can act as the step's edge, and the terraces have no paths of their own. As the precursor lands, a ligand already lets go of much of its hold on the metal, so its binding includes that, and its first barriers aren't those of the whole molecule. Whether a search finds such a form is partly chance, and can make similar precursors' binding differ by over 2 eV. The precursor's carbon has no sink in the model's main runs, so any that stays shuts the face, and limits the growth by assumption. A lack of deposition by the precursor alone, or a window's upper end, is therefore no sign that it's stable. In the other limit, if its carbon can also become graphite with no barrier, which may be too easy, the precursor alone first goes on depositing at 500 °C in rev-vdW-DF2. Only bare C atoms and chains become graphite, so any other fragments can jam the face, and delay that by over 100 K. Near or below the simulated amounts of C* and O*, DFT's layers rebuild the face or react, so their saturation is unsure, and a real face may go on reacting.", "rev-vdW-DF2": 0.0, "r²SCAN+rVV10": 0.0, "optB88-vdW": 0.0, "RPBE": 0.0}], "agreement": {"margin": 25.0, "all methods but RPBE": {"on_each_member's_sign": {"agree": 0, "disagree": 0, "too_close_to_tell": 3}, "on_each_pair's_order": {"agree": 0, "disagree": 0, "too_close_to_tell": 3}}, "all methods": {"on_each_member's_sign": {"agree": 0, "disagree": 0, "too_close_to_tell": 3}, "on_each_pair's_order": {"agree": 0, "disagree": 0, "too_close_to_tell": 3}}, "r²SCAN+rVV10 against rev-vdW-DF2": {"on_each_member's_sign": {"agree": 0, "disagree": 0, "too_close_to_tell": 3}, "on_each_pair's_order": {"agree": 0, "disagree": 0, "too_close_to_tell": 3}, "mean_difference": 0.0, "mean_absolute_difference_as_percent_of_the_mean_size": null, "mean_absolute_difference_in_changes_between_members_as_percent_of_their_mean_size": null}, "optB88-vdW against rev-vdW-DF2": {"on_each_member's_sign": {"agree": 0, "disagree": 0, "too_close_to_tell": 3}, "on_each_pair's_order": {"agree": 0, "disagree": 0, "too_close_to_tell": 3}, "mean_difference": 0.0, "mean_absolute_difference_as_percent_of_the_mean_size": null, "mean_absolute_difference_in_changes_between_members_as_percent_of_their_mean_size": null}, "RPBE against rev-vdW-DF2": {"on_each_member's_sign": {"agree": 0, "disagree": 0, "too_close_to_tell": 3}, "on_each_pair's_order": {"agree": 0, "disagree": 0, "too_close_to_tell": 3}, "mean_difference": 0.0, "mean_absolute_difference_as_percent_of_the_mean_size": null, "mean_absolute_difference_in_changes_between_members_as_percent_of_their_mean_size": null}}}]}